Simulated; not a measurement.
{"series": "Adsorption of the compounds SiX4 on bare AlN(10-10), beyond DFT", "what_changes": "the ligands", "about": "These values are gathered from the members' own records, and the series may have further members that aren't given here. A pair of members is compared in the methods that have both. The methods disagree on it if two put it in opposite orders, each by more than any stated margin, and it's otherwise too close to tell if one is within that margin. Signs are counted likewise. A percentage is null where the mean size is within the margin. Agreement between methods doesn't show that they're right.", "quantities": [{"quantity": "adsorption energy, in eV", "methods_and_checks": ["Plane-wave PAW DFT, with one adsorbate in a periodic slab's cell. A learned potential proposed the poses, r²SCAN+rVV10 relaxed the best, and the other functionals took its lowest structure, which they relaxed again on metals and left as it was elsewhere, so another form may be lower in them. Each value is for the lowest structure found in which the adsorbate stays whole, counted from the clean slab and the free adsorbate, and is negative for binding. A member that reacted in every start, or in effect in its lowest structure, is missing. Reactions weren't searched for and no barrier was calculated, so a member with no remark on a lower product may be only metastable too. Members can also differ in their cell, as each one's coverage shows, and unlike surfaces in their slab's thickness and in how fully they're ended. The methods beyond DFT are single points on r²SCAN+rVV10's structures. The RPA takes the whole slab and PBEsol's orbitals, and rSE adds renormalised single excitations. A CCSD(T)-corrected value is RPA+rSE's on the slab, or failing that r²SCAN+rVV10's, plus CCSD(T)'s difference from it on a capped cluster."], "members": [{"member": "SiH4", "note": "1.1 per nm²; H partly bonded to the surface's Al at 1.89 Å; the search also met a lower product of a reaction, at -2.58 eV in r²SCAN+rVV10; in r²SCAN+rVV10 its class is unchecked against measurements; in RPA+rSE its class is unchecked against measurements", "RPA+rSE": -0.52, "RPA": -0.39, "r²SCAN+rVV10": -0.58, "rev-vdW-DF2": -0.53, "RPBE-D3": -0.54, "HSE06-D3": -0.71, "ωB97M-V": -0.6}, {"member": "SiCl4", "note": "1.1 per nm²; Cl partly bonded to the surface's Al at 2.67 Å; the search also met a lower product of a reaction, at -3.58 eV in r²SCAN+rVV10; in r²SCAN+rVV10 its class is unchecked against measurements; in RPA+rSE its class is unchecked against measurements", "RPA+rSE": -0.68, "RPA": -0.48, "r²SCAN+rVV10": -0.75, "rev-vdW-DF2": -0.64, "RPBE-D3": -0.63, "HSE06-D3": -0.98, "ωB97M-V": -0.84}], "agreement": {"margin": 0.05, "all methods": {"on_each_member's_sign": {"agree": 2, "disagree": 0}, "on_each_pair's_order": {"agree": 1, "disagree": 0}}, "RPA against RPA+rSE": {"on_each_member's_sign": {"agree": 2, "disagree": 0}, "on_each_pair's_order": {"agree": 1, "disagree": 0}, "mean_difference": 0.165, "mean_absolute_difference_as_percent_of_the_mean_size": 27.5, "mean_absolute_difference_in_changes_between_members_as_percent_of_their_mean_size": 43.8}, "r²SCAN+rVV10 against RPA+rSE": {"on_each_member's_sign": {"agree": 2, "disagree": 0}, "on_each_pair's_order": {"agree": 1, "disagree": 0}, "mean_difference": -0.065, "mean_absolute_difference_as_percent_of_the_mean_size": 10.8, "mean_absolute_difference_in_changes_between_members_as_percent_of_their_mean_size": 6.3}, "rev-vdW-DF2 against RPA+rSE": {"on_each_member's_sign": {"agree": 2, "disagree": 0}, "on_each_pair's_order": {"agree": 1, "disagree": 0}, "mean_difference": 0.015, "mean_absolute_difference_as_percent_of_the_mean_size": 4.2, "mean_absolute_difference_in_changes_between_members_as_percent_of_their_mean_size": 31.3}, "RPBE-D3 against RPA+rSE": {"on_each_member's_sign": {"agree": 2, "disagree": 0}, "on_each_pair's_order": {"agree": 1, "disagree": 0}, "mean_difference": 0.015, "mean_absolute_difference_as_percent_of_the_mean_size": 5.8, "mean_absolute_difference_in_changes_between_members_as_percent_of_their_mean_size": 43.8}, "HSE06-D3 against RPA+rSE": {"on_each_member's_sign": {"agree": 2, "disagree": 0}, "on_each_pair's_order": {"agree": 1, "disagree": 0}, "mean_difference": -0.245, "mean_absolute_difference_as_percent_of_the_mean_size": 40.8, "mean_absolute_difference_in_changes_between_members_as_percent_of_their_mean_size": 68.7}, "ωB97M-V against RPA+rSE": {"on_each_member's_sign": {"agree": 2, "disagree": 0}, "on_each_pair's_order": {"agree": 1, "disagree": 0}, "mean_difference": -0.12, "mean_absolute_difference_as_percent_of_the_mean_size": 20.0, "mean_absolute_difference_in_changes_between_members_as_percent_of_their_mean_size": 50.0}}}]}